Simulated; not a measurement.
{"formula": "LaPt4Sn2", "space_group": "I4/mcm", "property": "orbital make-up of the electronic states", "method": {"name": "r²SCAN, with Löwdin's projections of the states", "program": "our DFT code", "known_error": "In our tests on 61 crystals, our DFT code and VASP agreed within 0.05 eV on a centre and 1 point on a share nine times in ten, but another choice of orbitals often changes a share by 10 to 60% of itself, and typically moves a centre by 0.1 eV, or by 0.3 for an early metal's d and 0.7 for a metal's p."}, "notes": ["Our DFT code projects the states on free atoms' orbitals, made orthogonal by Löwdin's method, and our own script averages over energy, so counts and shares are approximate.", "A shell's centre is the mean energy of the middle 80% of its filled states, over all its element's atoms, and its marks are the means around their 10% and 90% points. Its count includes its share of the bonds, so a formally empty shell has one too.", "Energies are from the Fermi level, and states are counted down to −12 eV, or −17 for La 5d, Sn 5s and Sn 5p. A shell may have gaps between its marks, so its centre is a mean and needn't be a level. Weight in a distant band can pull a mark far out, and the centre too.", "Densities of states are of both spins, and are converged to about 5%, except beside narrow peaks and in dips. Those at the Fermi level are averaged over about 0.1 eV, so beside a steep edge they take in its tail.", "The rest of the states lies in shells that aren't named, such as most elements' outer s, or in no orbital, as between the atoms. Most metals' empty p shells aren't projected on, so their neighbours' counts and shares take in part of that weight.", "The d shell of La is wide enough to take in part of the neighbours' states, so its weight in the filled states and at the Fermi level can be too high.", "The f shell of La is empty in the free atom, so its count is mixed in from other states, and its weight in the filled states and at the Fermi level depends much on the projection.", "These states are calculated without spin–orbit coupling, which would split Pt 5d and Sn 5p."], "values": {"filled_shells": {"La 5d": {"electrons_per_atom": 2.0, "centre_eV": -3.09, "lower_mark_eV": -6.8, "upper_mark_eV": -0.4}, "La 4f": {"electrons_per_atom": 0.2, "centre_eV": -2.34, "lower_mark_eV": -4.8, "upper_mark_eV": -0.4}, "Pt 5d": {"electrons_per_atom": 9.0, "centre_eV": -3.45, "lower_mark_eV": -5.4, "upper_mark_eV": -1.4}, "Sn 5s": {"electrons_per_atom": 1.4, "centre_eV": -8.28, "lower_mark_eV": -10.1, "upper_mark_eV": -2.3}, "Sn 5p": {"electrons_per_atom": 2.7, "centre_eV": -4.04, "lower_mark_eV": -6.7, "upper_mark_eV": -0.7}}, "states_at_the_fermi_level_per_eV_per_atom": 0.33, "mean_states_per_eV_per_atom_in_ranges_from_the_fermi_level": {"−1.5 to 0 eV": 0.61, "−0.3 to 0 eV": 0.39, "0 to 0.3 eV": 0.31, "0 to 1.5 eV": 0.36}, "shares_at_the_fermi_level_percent": {"Pt 5d": 36, "Sn 5p": 26, "La 5d": 16, "Sn 5s": 5, "La 4f": 2, "the rest": 15}, "states_at_the_fermi_level_per_eV_per_atom_of_its_element": {"La 5d": 0.37, "La 4f": 0.05, "Pt 5d": 0.21, "Sn 5s": 0.062, "Sn 5p": 0.3}}, "structure": {"cell": {"a": 7.921, "c": 9.059}, "sites": [["La", "4a", 0, 0, 0.25], ["Pt", "16l", 0.1424, 0.6424, 0.158], ["Sn", "8h", 0.3433, 0.8433, 0]], "relaxed_in": "r²SCAN", "starting_structure": "a guess, made by putting other elements into another crystal's structure, and relaxing or resizing it with learned potentials"}, "ground_state": {"method": "r²SCAN", "program": "our DFT code", "energy_above_hull_meV_per_atom": 97, "magnetic_order": "none"}, "notes_on_the_results": {"notes": ["Within 1.5 eV of the Fermi level the density of states, per eV and atom and averaged over about 0.1 eV, is highest (1.00) at −1.10 eV. Within 1.5 eV of the Fermi level it is lowest (0.25) at +1.20 eV."]}, "run_times": {"this_property": ["Our DFT code, r²SCAN single point with density of states (14 atoms, 7×7×7 k-mesh, 12×12×12 k-mesh for the density of states): 45 s on 16 vCPUs (Intel Xeon)."]}}